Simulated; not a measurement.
{"series": "Diffusion of O along the Σ19 (331)[1-10] symmetric tilt boundary of metals", "what_changes": "the host", "about": "These values are gathered from the members' own records, and the series may have further members that aren't given here. A pair of members is compared in the methods that have both. The methods disagree on it if two put it in opposite orders, each by more than any stated margin, and it's otherwise too close to tell if one is within that margin. Signs are counted likewise. A percentage is null where the mean size is within the margin. Agreement between methods doesn't show that they're right.", "quantities": [{"quantity": "activation energy in the easiest direction, in eV", "methods_and_checks": ["r²SCAN forms and saddles in the DFT code, from a learned potential's search, with the other methods as single points on those structures, scaled to their own lattices. They're at 0 K, with one defect in a small periodic cell. Each activation energy counts from the lowest state in its own cell, so a boundary that binds the mover can have a higher one than the crystal and still carry more. H, B, C, N and O were made to travel only as interstitials. This sort missed its lab check, of activation energies in metals. Differences between guests in one metal were off by 0.41 eV, or 148% of their measured size. Differences between metals' self-diffusion were off by 0.50 eV, or 54% of their measured size. Most guests' measurements are of the triple product, which includes segregation, and were compared with the route's top over the guest in the perfect crystal. The median of three of our higher-energy boundaries stood for a polycrystal. Each was taken in its easiest direction, though a real polycrystal needs the harder ones too."], "members": [{"member": "Al (fcc)", "r²SCAN": 1.05, "PBEsol": 0.86, "RPBE": 0.83}, {"member": "Cu (fcc)", "r²SCAN": 0.16, "PBEsol": 0.15, "RPBE": 0.14}], "agreement": {"margin": 0.05, "all methods": {"on_each_member's_sign": {"agree": 2, "disagree": 0}, "on_each_pair's_order": {"agree": 1, "disagree": 0}}, "PBEsol against r²SCAN": {"on_each_member's_sign": {"agree": 2, "disagree": 0}, "on_each_pair's_order": {"agree": 1, "disagree": 0}, "mean_difference": -0.1, "mean_absolute_difference_as_percent_of_the_mean_size": 16.5, "mean_absolute_difference_in_changes_between_members_as_percent_of_their_mean_size": 20.2}, "RPBE against r²SCAN": {"on_each_member's_sign": {"agree": 2, "disagree": 0}, "on_each_pair's_order": {"agree": 1, "disagree": 0}, "mean_difference": -0.12, "mean_absolute_difference_as_percent_of_the_mean_size": 19.8, "mean_absolute_difference_in_changes_between_members_as_percent_of_their_mean_size": 22.5}}}, {"quantity": "segregation energy of the lowest state, in eV (negative where it's bound)", "methods_and_checks": ["r²SCAN forms and saddles in the DFT code, from a learned potential's search, with the other methods as single points on those structures, scaled to their own lattices. They're at 0 K, with one defect in a small periodic cell. Each activation energy counts from the lowest state in its own cell, so a boundary that binds the mover can have a higher one than the crystal and still carry more. H, B, C, N and O were made to travel only as interstitials. This sort missed its lab check, of activation energies in metals. Differences between guests in one metal were off by 0.41 eV, or 148% of their measured size. Differences between metals' self-diffusion were off by 0.50 eV, or 54% of their measured size. Most guests' measurements are of the triple product, which includes segregation, and were compared with the route's top over the guest in the perfect crystal. The median of three of our higher-energy boundaries stood for a polycrystal. Each was taken in its easiest direction, though a real polycrystal needs the harder ones too."], "members": [{"member": "Al (fcc)", "r²SCAN": -0.55, "PBEsol": -0.42, "RPBE": -0.43}, {"member": "Cu (fcc)", "r²SCAN": -1.04, "PBEsol": -1.11, "RPBE": -0.89}], "agreement": {"margin": 0.05, "all methods": {"on_each_member's_sign": {"agree": 2, "disagree": 0}, "on_each_pair's_order": {"agree": 1, "disagree": 0}}, "PBEsol against r²SCAN": {"on_each_member's_sign": {"agree": 2, "disagree": 0}, "on_each_pair's_order": {"agree": 1, "disagree": 0}, "mean_difference": 0.03, "mean_absolute_difference_as_percent_of_the_mean_size": 12.6, "mean_absolute_difference_in_changes_between_members_as_percent_of_their_mean_size": 40.8}, "RPBE against r²SCAN": {"on_each_member's_sign": {"agree": 2, "disagree": 0}, "on_each_pair's_order": {"agree": 1, "disagree": 0}, "mean_difference": 0.135, "mean_absolute_difference_as_percent_of_the_mean_size": 17.0, "mean_absolute_difference_in_changes_between_members_as_percent_of_their_mean_size": 6.1}}}, {"quantity": "activation energy in the easiest direction less the perfect crystal's, in eV", "methods_and_checks": ["r²SCAN forms and saddles in the DFT code, from a learned potential's search, with the other methods as single points on those structures, scaled to their own lattices. They're at 0 K, with one defect in a small periodic cell. Each activation energy counts from the lowest state in its own cell, so a boundary that binds the mover can have a higher one than the crystal and still carry more. H, B, C, N and O were made to travel only as interstitials. This sort missed its lab check, of activation energies in metals. Differences between guests in one metal were off by 0.41 eV, or 148% of their measured size. Differences between metals' self-diffusion were off by 0.50 eV, or 54% of their measured size. Most guests' measurements are of the triple product, which includes segregation, and were compared with the route's top over the guest in the perfect crystal. The median of three of our higher-energy boundaries stood for a polycrystal. Each was taken in its easiest direction, though a real polycrystal needs the harder ones too."], "members": [{"member": "Al (fcc)", "r²SCAN": -0.19, "PBEsol": -0.18, "RPBE": -0.17}, {"member": "Cu (fcc)", "r²SCAN": -0.43, "PBEsol": -0.42, "RPBE": -0.33}], "agreement": {"margin": 0.05, "all methods": {"on_each_member's_sign": {"agree": 2, "disagree": 0}, "on_each_pair's_order": {"agree": 1, "disagree": 0}}, "PBEsol against r²SCAN": {"on_each_member's_sign": {"agree": 2, "disagree": 0}, "on_each_pair's_order": {"agree": 1, "disagree": 0}, "mean_difference": 0.01, "mean_absolute_difference_as_percent_of_the_mean_size": 3.2, "mean_absolute_difference_in_changes_between_members_as_percent_of_their_mean_size": 0.0}, "RPBE against r²SCAN": {"on_each_member's_sign": {"agree": 2, "disagree": 0}, "on_each_pair's_order": {"agree": 1, "disagree": 0}, "mean_difference": 0.06, "mean_absolute_difference_as_percent_of_the_mean_size": 19.4, "mean_absolute_difference_in_changes_between_members_as_percent_of_their_mean_size": 33.3}}}, {"quantity": "activation energy of that mover's dilute flux in the easiest direction less the perfect crystal's, in eV (with the segregation energy counted)", "methods_and_checks": ["r²SCAN forms and saddles in the DFT code, from a learned potential's search, with the other methods as single points on those structures, scaled to their own lattices. They're at 0 K, with one defect in a small periodic cell. Each activation energy counts from the lowest state in its own cell, so a boundary that binds the mover can have a higher one than the crystal and still carry more. H, B, C, N and O were made to travel only as interstitials. This sort missed its lab check, of activation energies in metals. Differences between guests in one metal were off by 0.41 eV, or 148% of their measured size. Differences between metals' self-diffusion were off by 0.50 eV, or 54% of their measured size. Most guests' measurements are of the triple product, which includes segregation, and were compared with the route's top over the guest in the perfect crystal. The median of three of our higher-energy boundaries stood for a polycrystal. Each was taken in its easiest direction, though a real polycrystal needs the harder ones too."], "members": [{"member": "Al (fcc)", "r²SCAN": -0.74, "PBEsol": -0.6, "RPBE": -0.6}, {"member": "Cu (fcc)", "r²SCAN": -1.47, "PBEsol": -1.53, "RPBE": -1.22}], "agreement": {"margin": 0.05, "all methods": {"on_each_member's_sign": {"agree": 2, "disagree": 0}, "on_each_pair's_order": {"agree": 1, "disagree": 0}}, "PBEsol against r²SCAN": {"on_each_member's_sign": {"agree": 2, "disagree": 0}, "on_each_pair's_order": {"agree": 1, "disagree": 0}, "mean_difference": 0.04, "mean_absolute_difference_as_percent_of_the_mean_size": 9.0, "mean_absolute_difference_in_changes_between_members_as_percent_of_their_mean_size": 27.4}, "RPBE against r²SCAN": {"on_each_member's_sign": {"agree": 2, "disagree": 0}, "on_each_pair's_order": {"agree": 1, "disagree": 0}, "mean_difference": 0.195, "mean_absolute_difference_as_percent_of_the_mean_size": 17.6, "mean_absolute_difference_in_changes_between_members_as_percent_of_their_mean_size": 15.1}}}]}